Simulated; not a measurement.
{"property": "segregation of a dopant, solute or vacancy to a planar fault", "host": "Rh", "host_structure": "fcc", "fault": "coherent twin boundary on (1 1 1)", "guest": "a vacancy of Rh", "series": ["Guests on sites of Rh at the coherent twin boundary on (1 1 1) in fcc Rh"], "definition": "A segregation energy is that of the cell with the guest at a site, less that with it at the reference, 8.8 Å from the fault's middle. A negative one means that the fault binds the guest.", "method": "r²SCAN, with plane waves and PAW, in a fixed periodic cell of 192 sites, in which the faults lie 18 Å apart and the guest 9.3 Å from its images. The learned potential PET-MAD, which knows no charge, relaxed 15 starts, with the guest or its neighbours pushed off each site. r²SCAN relaxed every atom, from each ideal site, keeping each start's symmetry. The plane waves faded out smoothly about a cutoff of 450 eV, with Gaussian smearing of 0.2 eV, and energies are taken to zero width. It was relaxed on 4×4×1 k-points, and its energy is on 7×7×2. The DFT code's search for lower electronic states ran on each final structure, on the coarser mesh, and included magnetic ones. PBEsol and RPBE repeated the main sites as single points on r²SCAN's structures, at 360 and 360 eV. The structures were scaled by 0.995 for PBEsol and 1.014 for RPBE, which brings the pure host to that functional's own volume. There is no spin–orbit coupling, and no vibration or temperature. Neighbours are listed out to 3.28 Å, or to 1.22 times the nearest one's distance if that is more.", "known_errors": "These segregation energies haven't been checked against measurements. Wider or longer cells, or denser k-meshes, moved the energies of ten substitutional solutes in nonmagnetic elemental metals by 0.005 eV (5%) on average, and at most by 0.02. Larger cells weren't tried in compounds. A search with three times the starts and no symmetry changed one of 13 cases drawn at random, none of them an interstitial, by over 0.01 eV. That was Ni in TiN, by 0.06, which can leave its site in several directions. A metal's expansion is an estimate, corrected by the finer mesh's stress and a guessed stiffness, and can differ by 0.05 Å from its relaxed structure's.", "segregation_energy_on_the_site_nearest_the_fault's_middle_eV": {"r2SCAN": -0.138, "PBEsol": -0.149, "RPBE": -0.13}, "agreement": "The methods agree on the sign. They span 0.019, or 14% of their mean size.", "sites": [{"height_ang": 0.0, "segregation_energy_eV": {"r2SCAN": -0.138, "PBEsol": -0.149, "RPBE": -0.13}, "r2SCAN": {"without_the_guest": {"stacking": "hexagonal", "neighbours_ang": "6 Rh at 2.688, 6 Rh at 2.693", "bader_charge_e": -0.01}, "neighbours_ang": "6 Rh at 2.645, 6 Rh at 2.651", "segregation_on_the_coarser_mesh_eV": -0.139}}, {"height_ang": -2.2, "segregation_energy_eV": {"r2SCAN": -0.108, "PBEsol": -0.093, "RPBE": -0.086}, "r2SCAN": {"without_the_guest": {"stacking": "cubic", "neighbours_ang": "3 Rh at 2.682, 6 Rh at 2.688, 3 Rh at 2.693", "bader_charge_e": 0.01}, "neighbours_ang": "6 Rh at 2.634, 6 Rh at 2.645", "segregation_on_the_coarser_mesh_eV": -0.125}}, {"height_ang": -4.39, "segregation_energy_eV": {"r2SCAN": 0.007}, "r2SCAN": {"without_the_guest": {"stacking": "cubic", "neighbours_ang": "3 Rh at 2.682, 9 Rh at 2.688", "bader_charge_e": 0.0}, "neighbours_ang": "9 Rh at 2.639, 3 Rh at 2.651", "segregation_on_the_coarser_mesh_eV": 0.006}}, {"height_ang": -6.58, "segregation_energy_eV": {"r2SCAN": 0.008}, "r2SCAN": {"without_the_guest": {"stacking": "cubic", "neighbours_ang": "12 Rh at 2.688", "bader_charge_e": 0.0}, "neighbours_ang": "6 Rh at 2.640, 6 Rh at 2.650", "segregation_on_the_coarser_mesh_eV": -0.003}}, {"height_ang": -8.78, "role": "the reference", "stands_at_eV": 0.0, "r2SCAN": {"without_the_guest": {"stacking": "cubic", "neighbours_ang": "12 Rh at 2.688", "bader_charge_e": 0.0}, "neighbours_ang": "6 Rh at 2.641, 6 Rh at 2.649"}}], "relaxation_volume_at_the_reference_from_the_cell's_pressure_r2SCAN_ang3": -5.0, "clean_fault_r2SCAN": {"energy_mJ_per_m2": 118, "expansion_along_the_normal_ang": 0.0, "volume_for_each_site_ang3": 13.73}, "perfect_crystal_r2SCAN": {"space_group": "Fm-3m (225)", "unstrained_cell_to_which_the_indices_refer": {"a_ang": 3.801, "b_ang": 3.801, "c_ang": 3.801, "alpha": 90.0, "beta": 90.0, "gamma": 90.0}, "bulk_modulus_at_fixed_shape_and_sites_GPa": 281}, "structures_r2SCAN": {"about": "The atoms are those nearest the guest, in Å from it, with z along the fault's normal.", "cell_ang": [[8.063, -4.655, 0.0], [0.0, 9.311, 0.0], [0.0, 0.0, 35.118]], "at_a_height_of_0.0_ang": ["Rh -1.322 0.763 -2.160", "Rh -1.322 0.763 2.160", "Rh 0.000 -1.527 -2.160", "Rh 0.000 -1.527 2.160", "Rh 1.322 0.763 -2.160", "Rh 1.322 0.763 2.160", "Rh 1.323 2.297 0.000", "Rh 2.651 -0.002 0.000", "Rh -1.327 -2.294 0.000", "Rh 1.327 -2.294 0.000", "Rh -2.651 -0.002 0.000", "Rh -1.323 2.297 0.000", "Rh -2.673 -1.543 -2.183", "Rh -2.673 -1.543 2.183", "Rh 2.673 -1.543 -2.183", "Rh 2.673 -1.543 2.183", "Rh 0.000 3.087 -2.183", "Rh 0.000 3.087 2.183", "Rh -1.342 -0.775 -4.374", "Rh -1.342 -0.775 4.374", "Rh 0.000 1.549 -4.374", "Rh 0.000 1.549 4.374", "Rh 1.342 -0.775 -4.374", "Rh 1.342 -0.775 4.374", "Rh 4.027 0.780 -2.186", "Rh 4.027 0.780 2.186", "Rh -2.689 3.098 -2.186", "Rh -2.689 3.098 2.186", "Rh -1.339 -3.878 -2.186", "Rh -1.339 -3.878 2.186"], "at_the_reference": ["Rh 1.320 2.287 0.000", "Rh 2.641 0.000 0.000", "Rh -1.320 -2.287 0.000", "Rh 1.320 -2.287 0.000", "Rh -2.641 0.000 0.000", "Rh -1.320 2.287 0.000", "Rh 1.325 0.765 -2.163", "Rh -1.325 -0.765 2.163", "Rh 1.325 -0.765 2.163", "Rh 0.000 -1.530 -2.163", "Rh 0.000 1.530 2.163", "Rh -1.325 0.765 -2.163", "Rh 2.677 1.545 2.179", "Rh -2.677 -1.545 -2.179", "Rh 0.000 -3.091 2.179", "Rh 2.677 -1.545 -2.179", "Rh -2.677 1.545 2.179", "Rh 0.000 3.091 -2.179", "Rh 1.341 0.774 4.382", "Rh -1.341 -0.774 -4.382", "Rh 0.000 -1.549 4.382", "Rh 1.341 -0.774 -4.382", "Rh -1.341 0.774 4.382", "Rh 0.000 1.549 -4.382", "Rh -4.030 -0.780 2.186", "Rh 2.691 3.100 -2.186", "Rh -2.691 -3.100 2.186", "Rh 4.030 0.780 -2.186", "Rh -1.339 -3.880 -2.186", "Rh 2.691 -3.100 2.186"]}, "run_times": ["r²SCAN relaxation of the perfect crystal, in the DFT code (1 atoms): 13 s on 8 vCPUs (AMD EPYC).", "r²SCAN relaxation of a fault, with single points of it and of the perfect crystal, in the DFT code (16 atoms): 461 s on 16 vCPUs (AMD EPYC).", "a search of a guest's sites and forms on the learned potential PET-MAD (192 atoms): 46 s on 16 vCPUs (AMD EPYC).", "r²SCAN runs of the wide cell without a guest, in the DFT code, 2 runs (192 atoms): 366 to 958 s each on 16 vCPUs (AMD EPYC, Intel Xeon).", "r²SCAN relaxation and single point of a guest at one site, in the DFT code, 5 runs (191 atoms): 1,118 to 3,702 s each on 32 vCPUs (AMD EPYC, Intel Xeon).", "PBEsol search for the perfect crystal's volume, in the DFT code (1 atoms): 7 s on 8 vCPUs (AMD EPYC).", "PBEsol single points on r²SCAN's structures, in the DFT code, 3 runs (191 atoms): 782 to 3,910 s each on 16 vCPUs (AMD EPYC, AMD EPYC 9755).", "RPBE search for the perfect crystal's volume, in the DFT code (1 atoms): 8 s on 8 vCPUs (AMD EPYC).", "RPBE single points on r²SCAN's structures, in the DFT code, 3 runs (191 atoms): 1,035 to 1,780 s each on 16 vCPUs (AMD EPYC, Intel Xeon)."]}